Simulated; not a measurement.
{"formula": "YRh3Ge2", "space_group": "Imma", "property": "orbital make-up of the electronic states", "method": {"name": "r²SCAN, with Löwdin's projections of the states", "program": "our DFT code", "known_error": "In our tests on 61 crystals, our DFT code and VASP agreed within 0.05 eV on a centre and 1 point on a share nine times in ten, but another choice of orbitals often changes a share by 10 to 60% of itself, and typically moves a centre by 0.1 eV, or by 0.3 for an early metal's d and 0.7 for a metal's p."}, "notes": ["Our DFT code projects the states on free atoms' orbitals, made orthogonal by Löwdin's method, and our own script averages over energy, so counts and shares are approximate.", "A shell's centre is the mean energy of the middle 80% of its filled states, over all its element's atoms, and its marks are the means around their 10% and 90% points. Its count includes its share of the bonds, so a formally empty shell has one too.", "Energies are from the Fermi level, and states are counted down to −12 eV, or −17 for Y 4d, Ge 4s and Ge 4p. A shell may have gaps between its marks, so its centre is a mean and needn't be a level. Weight in a distant band can pull a mark far out, and the centre too.", "Densities of states are of both spins, and are converged to about 5%, except beside narrow peaks and in dips. Those at the Fermi level are averaged over about 0.1 eV, so beside a steep edge they take in its tail.", "The rest of the states lies in shells that aren't named, such as most elements' outer s, or in no orbital, as between the atoms. Most metals' empty p shells aren't projected on, so their neighbours' counts and shares take in part of that weight.", "The d shell of Y is wide enough to take in part of the neighbours' states, so its weight in the filled states and at the Fermi level can be too high."], "values": {"filled_shells": {"Y 4d": {"electrons_per_atom": 1.9, "centre_eV": -2.76, "lower_mark_eV": -7.1, "upper_mark_eV": -0.6}, "Rh 4d": {"electrons_per_atom": 8.4, "centre_eV": -2.87, "lower_mark_eV": -5.2, "upper_mark_eV": -1.2}, "Ge 4s": {"electrons_per_atom": 1.3, "centre_eV": -9.83, "lower_mark_eV": -11.4, "upper_mark_eV": -5.1}, "Ge 4p": {"electrons_per_atom": 2.8, "centre_eV": -4.24, "lower_mark_eV": -6.7, "upper_mark_eV": -1.2}}, "states_at_the_fermi_level_per_eV_per_atom": 0.15, "mean_states_per_eV_per_atom_in_ranges_from_the_fermi_level": {"−1.5 to 0 eV": 0.64, "−0.3 to 0 eV": 0.25, "0 to 0.3 eV": 0.13, "0 to 1.5 eV": 0.52}, "shares_at_the_fermi_level_percent": {"Rh 4d": 38, "Y 4d": 29, "Ge 4p": 19, "Ge 4s": 2, "the rest": 11}, "states_at_the_fermi_level_per_eV_per_atom_of_its_element": {"Y 4d": 0.26, "Rh 4d": 0.11, "Ge 4s": 0.01, "Ge 4p": 0.085}}, "structure": {"cell": {"a": 7.392, "b": 9.67, "c": 5.605}, "sites": [["Y", "4e", 0, 0.25, 0.7025], ["Rh", "4c", 0.25, 0.25, 0.25], ["Rh", "8f", 0.2826, 0, 0], ["Ge", "8h", 0, 0.0807, 0.2004]], "relaxed_in": "r²SCAN", "starting_structure": "a guess, made by putting other elements into another crystal's structure, and relaxing or resizing it with learned potentials"}, "ground_state": {"method": "r²SCAN", "program": "our DFT code", "energy_above_hull_meV_per_atom": 0, "magnetic_order": "none"}, "notes_on_the_results": {"notes": ["Within 1.5 eV of the Fermi level the density of states, per eV and atom and averaged over about 0.1 eV, is highest (1.40) at the lower end of that range. Within 1.5 eV of the Fermi level it is lowest (0.12) at +0.10 eV."]}, "run_times": {"this_property": ["Our DFT code, r²SCAN single point with density of states (12 atoms, 8×8×8 k-mesh, 15×15×15 k-mesh for the density of states): 78 s on 16 vCPUs (Intel Xeon)."]}}